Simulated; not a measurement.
{"material": "Fd-3m Gd₂Ti₂O₇(100) on I222 Ag₂BaSnS₄(001)", "family": "junctions of semiconductors and insulators", "design": {"substrate": "Ag2BaSnS4", "film": "Gd2Ti2O7", "fit": 1}, "method": "One abrupt interface between two stoichiometric slabs in vacuum, at 0 K, with the film strained to the substrate. Indices are on the axes of each space group's standard setting. Each crystal was relaxed beforehand in r²SCAN+rVV10 in VASP. The learned potential PET-MAD ranked its faces and endings, and with D3 chose the arrangement, and but for magnetic metals and some other magnets set the film's thinning and inner displacements and each slab's far face, which DFT holds as they are. r²SCAN+rVV10 in our DFT code (PAW, 480 eV, dipole correction) relaxed up to 6 Å on each side of the interface, and the same atoms of each slab alone, for up to three pairs of endings. The values are those of the pair with the highest work of separation less the cost of its two cuts, which is the potential's less what the bare slabs gain in DFT. Band edges are those of the unstrained bulk crystals in HSE06, plus any spin–orbit shift from r²SCAN in VASP, lined up by the atoms' potentials in each slab's middle, and followed to the interface along any field there.", "check_against_measurements": {"summary": "The valence offsets were compared with published measurements on 103 pairs, whatever face was measured, and the conduction offsets on 40, many of them derived from measured gaps. They were 0.91 and 0.93 eV off (root mean square). Half of the valence offsets were within 0.38 eV, but 19 missed by over 1 eV, and the worst by 3.9 eV. Sorted afterwards, those with a face that is said to be made neutral by a partly filled plane, or with a warning of a field, did no better than predicting no change, and those with a gap of over 6 eV were about 1.2 eV off. The work and the dipole are unchecked. About a fifth of the library was added after this comparison: most of its magnets, ordered alloys and semimetals, every crystal of over 24 atoms, and those with Pr, Nd or a noble gas.", "properties": {"valence offset": {"bar": "missed, with a mean error in a change of 0.92 eV, against a bar of 0.35 and 1.76 for predicting no change", "least_change_taken_as_resolved": "0.95 eV"}, "conduction offset": {"bar": "missed, with a mean error in a change of 0.70 eV, against a bar of 0.35 and 1.42 for predicting no change", "least_change_taken_as_resolved": "0.95 eV"}}}, "known_limit": "Where our DFT code holds a lanthanide's 4f shell in the core, it uses pslibrary's PAW files with an added f projector. That projector was set by agreement with VASP, so a repeat in VASP isn't wholly independent.", "warnings": ["The 4f electrons of Gd are held in the core, as for a trivalent atom, by pslibrary's PAW files with an added f projector that was set by agreement with VASP.", "Nothing tests how far the two crystals would react in time, or whether this interface could be grown. Other faces, endings or oxygen contents can give very different values."], "caution": "Some of these results are doubtful; see the notes after them.", "substrate": {"formula": "Ag2BaSnS4", "space_group": "I222", "lattice_lengths_A": [6.845, 7.15, 8.089], "face": "(001)", "cells_in_the_ending": 1, "outer_planes_before_relaxing": "AgS₂, BaSn at 1.5 Å, AgS₂ at 3.0 Å", "on_the_relaxed_bare_face": "each element's outermost atom lies at a depth of 0.0 Å for S, 0.1 Å for Ag, 1.2 Å for Sn and 1.5 Å for Ba", "hse06_gap_eV": 1.32, "r2scan_rvv10_gap_without_spin_orbit_coupling_eV": 0.72, "spin_orbit_coupling_included": true, "bare_ionisation_energy_eV": 5.13, "bare_electron_affinity_eV": 3.81}, "film": {"formula": "Gd2Ti2O7", "space_group": "Fd-3m", "lattice_lengths_A": [10.132, 10.132, 10.132], "face": "(100)", "cells_in_the_ending": 1, "outer_planes_before_relaxing": "O, GdTi at 1.3 Å, O at 2.1 Å, O₄ at 2.5 Å (the cut goes through a plane of O₅, and leaves it partly filled, with O)", "on_the_relaxed_bare_face": "each element's outermost atom lies at a depth of 0.0 Å for O, 1.2 Å for Gd and 1.3 Å for Ti", "note": "The lattice lengths are the unstrained crystal's, and the bare levels the strained film's.", "hse06_gap_eV": 4.49, "r2scan_rvv10_gap_without_spin_orbit_coupling_eV": 3.29, "spin_orbit_coupling_included": true, "bare_ionisation_energy_eV": 7.06, "bare_electron_affinity_eV": 2.57}, "fit": "1 cell of Gd₂Ti₂O₇(100) on 1 of Ag₂BaSnS₄(001), with [01-1] along [100], in 48.9 Å² and 136 atoms; the film is strained by −0.2% and −4.5% in the plane and +1.7% along its normal", "values": {"valence_offset_eV": -2.33, "conduction_offset_eV": 0.84, "work_of_separation_J_per_m2": 0.9, "shortest_distance_across_A": 2.52, "interface_dipole_eV": -0.4, "alignment": "straddling (type I), with the lower conduction edge in Ag₂BaSnS₄ and the higher valence edge in Ag₂BaSnS₄"}, "standard_errors": {"work_of_separation_J_per_m2": 0.04, "valence_offset_eV": 0.68, "conduction_offset_eV": 0.68, "interface_dipole_eV": 0.34, "shortest_distance_across_A": 0.05}, "definitions": {"valence_offset_eV": "The film's valence edge less the substrate's.", "conduction_offset_eV": "The film's conduction edge less the substrate's.", "work_of_separation_J_per_m2": "The energy to part the interface into two relaxed slabs, with the film still strained.", "shortest_distance_across_A": "The shortest distance between an atom of the substrate and one of the film.", "interface_dipole_eV": "How far joining raises the film's levels against the substrate's, from where a common vacuum level puts them.", "standard_errors": "Rough allowances for tied endings, a field in a slab, charge in r²SCAN's bands or a semimetal's gap on the k-mesh. They aren't statistical, and leave out the method's own error."}, "search": ["the learned potential PET-MAD, with D3's dispersion, relaxed 30 placings of 2 pairs of endings, and has a work of separation of 0.93 J/m² for this one", "Ag₂BaSnS₄ ends, before relaxing and in one cell of its face, in AgS₂, BaSn at 1.5 Å, AgS₂ at 3.0 Å", "Gd₂Ti₂O₇ ends, before relaxing and in one cell of its face, in O, GdTi at 1.3 Å, O at 2.1 Å, O₄ at 2.5 Å (the cut goes through a plane of O₅, and leaves it partly filled, with O)", "the potential has no spin, and was given Y in place of Gd"], "other_endings": ["in the same DFT with Gd₂Ti₂O₇ ending in O₂, GdTi at 1.3 Å, O at 2.1 Å, O₃ at 2.5 Å (the cut goes through a plane of O₅, and leaves it partly filled, with O₂), which ranks 0.09 J/m² behind: valence offset −3.70 eV, conduction offset −0.53 eV, dipole +0.27 eV and work of separation 0.82 J/m², with a bare ionisation energy of 9.10 eV for Gd₂Ti₂O₇ and O–Ba nearest across (its joined cell's furthest atom, of O, moved 0.97 Å; less sure, for charge in r²SCAN's own bands)", "another pair of endings ties with the first, in this ranking or in the potential's alone, so its values could have come first"], "bonding": "shortest distance across 2.52 Å (O–Ba, the film's atom first); contacts within 1.17 times their covalent radii and 0.7 Å of both atoms' shortest: O–Ba 2.0 per nm² at 2.52 Å, Ti–S 2.0 per nm² at 2.90 Å, Ti–Ag 2.0 per nm² at 2.99 Å, Gd–S 2.0 per nm² at 3.03 Å", "structure": {"cell_A": [[6.845, 0.0, 0.0], [0.0, 7.15, 0.0], [0.0, 0.0, 60.48]], "symbols": "Ag S S Ba Sn S S Ag Ag S S Ba Sn S S Ag Ag S S Ba Sn S S Ag Ag S S Ba Sn S S Ag Ag S S Ba Sn S S Ag Ag S S Ba Sn S S Ag O Gd Ti O O O O O O Gd Gd Ti Ti O O O O O O O Gd Gd Ti Ti O O O O O O O Gd Gd Ti Ti O O O O O O O Gd Gd Ti Ti O O O O O O O Gd Gd Ti Ti O O O O O O O Gd Gd Ti Ti O O O O O O O Gd Gd Ti Ti O O O O O O Gd Ti O", "substrate_atoms": 48, "positions_from_the_learned_potential_A": [[6.84, 0.02, 7.2], [4.92, 1.41, 7.13], [1.91, 5.76, 7.13], [0.0, 3.58, 8.64], [3.42, 0.01, 8.38], [4.76, 5.75, 9.84], [2.08, 1.41, 9.85], [6.84, 0.01, 10.16], [3.42, 3.58, 10.97], [1.38, 4.99, 11.2], [5.46, 2.16, 11.2], [3.42, 0.0, 12.55], [0.0, 3.58, 12.55], [1.39, 2.18, 13.93], [5.45, 4.97, 13.93], [3.42, 3.58, 14.08], [0.0, 0.0, 15.08], [4.81, 1.39, 15.22], [2.03, 5.76, 15.22], [0.0, 3.58, 16.6], [3.42, 0.0, 16.6], [4.81, 5.76, 17.98], [2.03, 1.39, 17.98], [0.0, 0.0, 18.12], [3.42, 3.58, 19.12], [1.39, 4.97, 19.26], [5.45, 2.18, 19.26], [3.42, 0.0, 20.64], [0.0, 3.58, 20.64], [1.39, 2.18, 22.02], [5.45, 4.97, 22.02], [3.42, 3.58, 22.17], [0.0, 0.0, 23.16], [4.81, 1.39, 23.31], [2.03, 5.76, 23.31], [0.0, 3.58, 24.69], [3.42, 0.0, 24.69], [4.81, 5.72, 26.02], [2.0, 1.39, 26.03], [6.84, 7.11, 26.27], [3.32, 3.55, 27.24], [1.3, 4.94, 27.55], [5.42, 2.22, 27.3], [3.5, 7.13, 28.61], [6.65, 3.57, 28.88], [1.24, 1.93, 30.0], [5.25, 4.91, 30.24], [3.25, 3.52, 30.25], [1.78, 4.58, 53.35], [6.82, 4.36, 52.06], [3.03, 4.76, 52.09], [3.47, 6.39, 51.47], [6.59, 6.26, 51.19], [4.54, 3.73, 51.61], [2.25, 1.71, 50.89], [1.8, 4.51, 50.78], [6.59, 2.85, 50.47], [1.61, 6.87, 50.18], [5.01, 6.6, 49.75], [4.83, 3.05, 49.79], [1.53, 2.82, 49.71], [3.2, 3.0, 48.74], [3.1, 6.54, 48.58], [5.14, 1.46, 48.76], [1.05, 4.29, 48.39], [1.1, 1.4, 48.54], [5.15, 4.53, 48.8], [6.44, 6.55, 47.94], [3.06, 1.14, 47.24], [3.01, 4.78, 47.27], [6.56, 4.76, 47.26], [6.49, 1.16, 47.23], [6.45, 2.96, 46.46], [3.03, 2.96, 46.01], [1.02, 0.84, 45.98], [5.05, 5.08, 45.98], [5.05, 0.86, 45.97], [1.01, 5.07, 45.97], [3.03, 6.53, 45.52], [4.74, 2.96, 44.69], [1.32, 2.96, 44.69], [1.32, 6.53, 44.69], [4.74, 6.53, 44.69], [6.45, 6.53, 43.86], [6.45, 2.96, 43.37], [1.62, 5.07, 43.41], [4.44, 0.84, 43.41], [4.43, 5.07, 43.42], [1.63, 0.85, 43.42], [3.03, 2.96, 42.93], [6.45, 4.75, 42.12], [6.46, 1.17, 42.12], [3.03, 1.17, 42.12], [3.03, 4.74, 42.12], [3.03, 6.53, 41.31], [6.45, 6.53, 40.86], [4.44, 4.41, 40.83], [1.62, 1.5, 40.83], [1.63, 4.43, 40.81], [4.43, 1.49, 40.81], [6.46, 2.96, 40.37], [1.32, 6.53, 39.54], [4.74, 6.53, 39.54], [4.75, 2.96, 39.54], [1.32, 2.96, 39.54], [3.03, 2.96, 38.71], [3.03, 6.53, 38.22], [5.04, 1.5, 38.26], [1.02, 4.42, 38.26], [1.0, 1.49, 38.27], [5.05, 4.43, 38.27], [6.45, 6.53, 37.78], [3.05, 1.19, 36.97], [3.02, 4.72, 36.99], [6.43, 4.74, 37.02], [6.34, 1.18, 36.96], [6.45, 2.98, 36.26], [2.99, 2.96, 35.69], [0.97, 0.95, 35.5], [5.0, 4.99, 35.71], [5.03, 0.77, 35.79], [0.96, 5.03, 35.5], [2.92, 6.56, 35.44], [4.58, 3.2, 34.17], [1.1, 3.01, 34.51], [1.25, 6.63, 34.51], [4.58, 6.35, 34.46], [6.38, 6.45, 33.74], [6.4, 2.59, 33.08], [4.31, 0.87, 33.35], [3.97, 5.16, 33.32], [1.64, 0.11, 32.7], [2.68, 2.83, 32.84], [6.21, 0.75, 32.07], [3.02, 1.22, 32.14], [4.27, 1.03, 30.77]], "relaxed_positions_A": [[6.84, 0.02, 7.2], [4.92, 1.41, 7.13], [1.91, 5.76, 7.13], [0.0, 3.58, 8.64], [3.42, 0.01, 8.38], [4.76, 5.75, 9.84], [2.08, 1.41, 9.85], [6.84, 0.01, 10.16], [3.42, 3.58, 10.97], [1.38, 4.99, 11.2], [5.46, 2.16, 11.2], [3.42, 0.0, 12.55], [0.0, 3.58, 12.55], [1.39, 2.18, 13.93], [5.45, 4.97, 13.93], [3.42, 3.58, 14.08], [0.0, 0.0, 15.08], [4.81, 1.39, 15.22], [2.03, 5.76, 15.22], [0.0, 3.58, 16.6], [3.42, 0.0, 16.6], [4.81, 5.76, 17.98], [2.03, 1.39, 17.98], [0.0, 0.0, 18.12], [3.42, 3.58, 19.12], [1.39, 4.97, 19.26], [5.45, 2.18, 19.26], [3.42, 0.0, 20.64], [0.0, 3.58, 20.64], [1.39, 2.18, 22.02], [5.45, 4.97, 22.02], [3.42, 3.58, 22.17], [0.0, 0.0, 23.16], [4.81, 1.39, 23.31], [2.03, 5.76, 23.31], [0.0, 3.58, 24.69], [3.42, 0.0, 24.69], [4.81, 5.71, 26.02], [1.99, 1.37, 26.04], [6.83, 7.11, 26.24], [3.3, 3.54, 27.23], [1.3, 4.94, 27.58], [5.39, 2.23, 27.32], [3.51, 7.11, 28.61], [6.66, 3.55, 28.9], [1.24, 1.9, 29.98], [5.27, 4.91, 30.28], [3.26, 3.49, 30.23], [1.77, 4.59, 53.41], [6.81, 4.37, 52.13], [3.03, 4.77, 52.16], [3.47, 6.4, 51.53], [6.59, 6.27, 51.25], [4.54, 3.75, 51.67], [2.25, 1.72, 50.95], [1.8, 4.52, 50.85], [6.59, 2.86, 50.53], [1.61, 6.88, 50.24], [5.0, 6.61, 49.82], [4.83, 3.06, 49.85], [1.53, 2.83, 49.77], [3.2, 3.01, 48.8], [3.1, 6.56, 48.64], [5.14, 1.47, 48.82], [1.04, 4.3, 48.45], [1.1, 1.41, 48.6], [5.14, 4.54, 48.87], [6.44, 6.56, 48.0], [3.05, 1.15, 47.3], [3.01, 4.79, 47.34], [6.56, 4.77, 47.32], [6.48, 1.17, 47.29], [6.45, 2.97, 46.52], [3.03, 2.97, 46.08], [1.02, 0.85, 46.04], [5.04, 5.09, 46.04], [5.05, 0.87, 46.03], [1.01, 5.08, 46.03], [3.03, 6.54, 45.58], [4.74, 2.97, 44.76], [1.32, 2.97, 44.76], [1.32, 6.54, 44.75], [4.74, 6.55, 44.75], [6.45, 6.54, 43.92], [6.45, 2.97, 43.44], [1.62, 5.09, 43.47], [4.44, 0.85, 43.47], [4.42, 5.08, 43.48], [1.63, 0.86, 43.48], [3.03, 2.97, 42.99], [6.45, 4.76, 42.18], [6.45, 1.18, 42.18], [3.03, 1.18, 42.18], [3.03, 4.76, 42.18], [3.03, 6.54, 41.37], [6.45, 6.55, 40.92], [4.44, 4.43, 40.89], [1.62, 1.51, 40.89], [1.62, 4.44, 40.88], [4.43, 1.5, 40.88], [6.45, 2.97, 40.43], [1.32, 6.54, 39.6], [4.74, 6.55, 39.6], [4.74, 2.97, 39.6], [1.32, 2.97, 39.6], [3.03, 2.97, 38.77], [3.03, 6.55, 38.28], [5.04, 1.51, 38.32], [1.02, 4.43, 38.32], [1.0, 1.5, 38.33], [5.05, 4.44, 38.33], [6.45, 6.54, 37.84], [3.05, 1.21, 37.01], [3.03, 4.73, 37.03], [6.43, 4.75, 37.07], [6.35, 1.19, 37.03], [6.45, 2.99, 36.32], [3.01, 2.97, 35.68], [0.96, 0.96, 35.56], [5.01, 5.02, 35.75], [5.05, 0.77, 35.84], [0.97, 5.05, 35.57], [2.93, 6.58, 35.49], [4.59, 3.24, 34.14], [1.11, 3.03, 34.52], [1.26, 6.64, 34.55], [4.59, 6.39, 34.51], [6.39, 6.43, 33.79], [6.41, 2.57, 33.05], [4.32, 0.9, 33.38], [3.93, 5.23, 33.36], [1.65, 0.14, 32.76], [2.71, 2.86, 32.81], [6.22, 0.7, 32.04], [3.03, 1.22, 32.16], [4.25, 1.0, 30.79]], "largest_force_eV_per_A": 0.06}, "notes_on_the_results": {"warnings": ["In the slab of Gd₂Ti₂O₇, the elements' potentials have shifted from the bulk's by amounts that differ by 0.29 eV, and their mean places its edges.", "Gd₂Ti₂O₇'s bare levels, and so the dipole, are those of its partly filled plane, and may be far from a real surface's. So may the line-up, where the crystals hardly bond."]}, "run_times": ["structure search with the learned potential PET-MAD and D3 (136 atoms): 298 s on 16 vCPUs (Intel Xeon).", "r²SCAN+rVV10 potentials and edges of a bulk crystal in our DFT code (8 atoms): 7 s on 16 vCPUs (AMD EPYC).", "HSE06 band edges of a bulk crystal in our DFT code (8 atoms): 9 s on 16 vCPUs (AMD EPYC).", "r²SCAN+rVV10 potentials and edges of a bulk crystal in our DFT code (22 atoms): 9 s on 16 vCPUs (AMD EPYC).", "HSE06 band edges of a bulk crystal in our DFT code (22 atoms): 91 s on 60 vCPUs (AMD EPYC).", "r²SCAN+rVV10 relaxation of a slab in our DFT code, 4 runs (88 to 136 atoms): 252 to 2,640 s each on 16 vCPUs (Intel Xeon).", "r²SCAN+rVV10 single point of a slab in our DFT code, 4 runs (88 to 136 atoms): 223 to 2,258 s each on 16 vCPUs (Intel Xeon).", "r²SCAN+rVV10 relaxation of a slab in our DFT code (48 atoms): 25 s on 16 vCPUs (Intel Xeon).", "r²SCAN+rVV10 single point of a slab in our DFT code (48 atoms): 43 s on 16 vCPUs (Intel Xeon)."]}